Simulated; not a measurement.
{"property": "how strain changes a point defect's energies", "host": "crystalline InGaZnO4 with Ga and Zn ordered", "formula": "InGaZnO4", "defect": "an interstitial F paired with an interstitial F", "symbol": "F_i–F_i", "method": "Plane-wave PAW DFT, in a supercell of 168 sites with one k-point away from Γ, Gaussian smearing of 0.01 eV and no symmetry, at 0 K and without vibrations, dispersion or spin–orbit coupling. Each charge starts from its own lowest site, structure and spin, which a search of many sites, rebonded shapes and random moves had found in r²SCAN and HSE06, without strain and with an older build. HSE06 relaxed the atoms to 0.005 eV/Å without strain, and to 0.01 at each strain of the series. DD-r²SCAN and r²SCAN each moved the atoms again, without strain. Each method has its own lattice and elastic constants, and its cutoff's middle is 510 eV in HSE06, 570 eV in DD-r²SCAN and 570 eV in r²SCAN. DD-r²SCAN is a dielectric-dependent global hybrid on r²SCAN, whose 24.7% of exact exchange is the inverse of r²SCAN's optical permittivity. Each relaxed cell was searched for lower electronic states. A strained one starts from the unstrained structure and magnetic order, so another form may come lower under strain. Dipoles come from the stress less the perfect supercell's, averaged over the defect's own symmetry. Charged formation energies have Kumagai and Oba's correction, with r²SCAN's static permittivity and its slope in the strain. Their dipoles take the band edge's own slope, in place of the program's estimated offset.", "known_error": "Against measurements, and as a share of their mean size, HSE06 missed the volumes of 12 dopants in Si, Ge, GaAs and diamond by 20% on average, the pressure shifts of 16 levels in Si, Ge, GaAs and InP by 19%, and the traceless dipoles of 6 defects in Si and diamond by 26%, with every clear sign right. Most of those levels' shifts are largely the band's own. No other host was checked, and so no oxide or nitride.", "definitions": "Strain and stress are positive in tension. The conventional cell's a lies along x and its b in the plane of x and y, and tensors are listed as xx, yy, zz, yz, xz and xy. The elastic dipole is minus the formation energy's slope in the strain, with the atoms' chemical potentials fixed. The relaxation volume is that energy's slope in the pressure, where 1 Å³ is 6.24 meV/GPa. It's the crystal's change of volume at a fixed number of sites. An atom's listed neighbours are only its nearest, and may leave out bonds that are over about a tenth longer. A charged defect's values depend on where its electrons go, and have the Fermi level tied to the valence band's top unless they name the conduction band. Where a strain splits either edge, dipoles and slopes take its mean, while the series takes the highest valence state and the lowest conduction one. Under biaxial strain the crystal is a film on the named plane with a free face, and under uniaxial stress a bar along the named direction with free sides, both by linear elasticity. The values hold only for the printed form and its copies under the host's symmetry. Any form on an unlike site or along an unlike bond wasn't strained, though it can lie close in energy and have slopes of the other sign.", "notes": [], "host_crystal": {"space_group": "P2/m", "a_b_c_Å": {"HSE06": [5.751, 3.292, 8.862], "DD-r²SCAN": [5.718, 3.272, 8.774], "r²SCAN": [5.758, 3.296, 8.828]}, "β_in_HSE06_degrees": 103.1, "volume_per_atom_Å3": {"HSE06": 11.67, "DD-r²SCAN": 11.42, "r²SCAN": 11.65}, "bulk_modulus_GPa": {"HSE06": 171, "DD-r²SCAN": 189, "r²SCAN": 176}, "elastic_constants_in_HSE06_GPa": {"C11": 278, "C12": 146, "C13": 133, "C15": 8, "C22": 283, "C23": 132, "C25": -10, "C33": 206, "C35": 2, "C44": 73, "C46": -11, "C55": 71, "C66": 66}, "band_gap_eV": {"HSE06": 3.03, "DD-r²SCAN": 4.2, "r²SCAN": 1.79}, "gap_under_pressure_meV_per_GPa": {"HSE06": 23.1, "DD-r²SCAN": 23.0, "r²SCAN": 19.7}, "dipole_to_add_per_unit_charge_for_the_conduction_band_in_HSE06_eV": [6.1, 8.3, 1.0, 0.0, 0.0, 0.0]}, "states": [{"charge": 0, "net_spin_μB": 0, "structure_in_HSE06": {"point_group_within_0.1_Å": "1", "in_words": "One F lies between the sites, with 1 Ga at 1.90 Å and 1 Zn at 1.94 Å. One F lies between the sites, with 2 Ga at 1.91 to 1.93 Å. One O lies between the sites, with 1 O at 1.44 Å, 1 Ga at 1.94 Å and 1 Zn at 1.95 Å. A site of O, which in the perfect crystal has 4 neighbours at a mean 2.04 Å, is empty, with 2 Ga at 2.11 to 2.16 Å and 2 Zn at 2.33 to 2.43 Å from its middle. The host's other largest moves are O by 0.46 Å, Zn by 0.40 Å and Zn by 0.33 Å.", "nearest_atoms_Å": ["F -0.93 1.04 -0.09", "F 1.14 0.04 -0.81", "O 0.05 -1.13 1.12", "O 0.75 -1.87 2.13", "Ga 0.73 1.89 -0.43", "Ga 0.79 -1.81 -0.54", "Zn -2.57 0.10 -0.51", "Zn -0.57 0.39 2.19"]}, "Bader_charges_and_volumes_in_HSE06": "F -0.80 e and 11.0 Å³; F -0.81 e and 10.3 Å³; O -0.70 e and 10.9 Å³; the perfect host's Ga +1.99 e and 8.0 Å³; the perfect host's In +1.98 e and 11.6 Å³; the perfect host's O -1.33 e and 13.1 Å³; the perfect host's Zn +1.35 e and 9.8 Å³", "elastic_dipole_eV": {"HSE06": [20.7, 28.8, 14.9, -0.8, 0.3, -0.2], "DD-r²SCAN": [21.2, 29.8, 14.9, -0.9, 0.3, 0.1], "r²SCAN": [19.9, 28.0, 14.3, -0.8, 0.2, 0.0]}, "relaxation_volume_Å3": {"HSE06": 18.4, "DD-r²SCAN": 17.2, "r²SCAN": 17.7}, "slopes_of_the_formation_energy": {"meV_per_%_of_biaxial_strain": {"(0 0 1)": {"HSE06": -303, "DD-r²SCAN": -327, "r²SCAN": -303}}, "meV_per_%_of_strain_under_uniaxial_stress": {"[1 0 0]": {"HSE06": -50, "DD-r²SCAN": -48, "r²SCAN": -44}}}}, {"charge": -2, "net_spin_μB": 0, "structure_in_HSE06": {"point_group_within_0.1_Å": "1", "in_words": "One F lies between the sites, with 1 Ga at 1.87 Å, 1 Zn at 1.99 Å and 1 Zn at 2.18 Å. One F lies between the sites, with 2 Ga at 1.90 to 1.96 Å and 1 Zn at 2.23 Å. One O lies between the sites, with 1 Ga at 1.80 Å and 2 Zn at 1.97 to 2.01 Å. A site of O, which in the perfect crystal has 4 neighbours at a mean 2.04 Å, is empty, with 2 Ga at 2.03 to 2.15 Å and 2 Zn at 2.11 to 2.18 Å from its middle. The host's other largest moves are O by 0.63 Å and In by 0.39 Å.", "nearest_atoms_Å": ["O -0.63 1.24 0.56", "F -0.78 -1.30 -0.14", "F 1.41 0.01 -0.46", "Ga 0.84 1.87 -0.27", "Ga 1.01 -1.83 -0.17", "Zn -2.10 0.17 -0.19", "Zn -0.17 0.19 2.21", "Zn -1.94 -3.14 -0.18", "Zn 3.62 0.08 -0.17", "O 1.00 1.80 2.63", "In 0.87 1.73 5.01"]}, "Bader_charges_and_volumes_in_HSE06": "F -0.81 e and 10.4 Å³; F -0.82 e and 10.3 Å³; O -1.33 e and 11.7 Å³", "elastic_dipole_eV": {"HSE06": [21.3, 29.7, 5.1, 1.8, 0.4, -0.9], "DD-r²SCAN": [21.6, 30.1, 4.0, 1.8, 0.7, -0.5], "r²SCAN": [19.4, 27.5, 3.0, 1.8, 1.0, -0.7]}, "relaxation_volume_Å3": {"HSE06": 13.9, "DD-r²SCAN": 12.8, "r²SCAN": 12.6}, "relaxation_volume_with_the_Fermi_level_at_the_conduction_band_Å3": {"HSE06": 6.5, "DD-r²SCAN": 5.4, "r²SCAN": 6.3}, "slopes_of_the_formation_energy": {"meV_per_%_of_biaxial_strain": {"(0 0 1)": {"HSE06": -443, "DD-r²SCAN": -469, "r²SCAN": -433}}, "meV_per_%_of_strain_under_uniaxial_stress": {"[1 0 0]": {"HSE06": -97, "DD-r²SCAN": -95, "r²SCAN": -87}}}}], "levels": [{"transition": "(0/-2)", "above_the_valence_band_eV": {"HSE06": 1.99, "DD-r²SCAN": 2.43, "r²SCAN": 0.93}, "growth_of_its_distance_from_the_valence_band_meV_per_GPa": {"HSE06": -14, "DD-r²SCAN": -14, "r²SCAN": -16}, "growth_of_its_distance_from_the_conduction_band_meV_per_GPa": {"HSE06": 37, "DD-r²SCAN": 37, "r²SCAN": 36}}], "agreement_of_the_methods": "Each of the defect's volumes and slopes has 3 methods. Of the 9 that aren't close to zero, they agree on every sign, and their range is a median 9% of the largest size. They agree on the order of the charges' volumes.", "series_in_HSE06": {"hydrostatic_pressure": {"volume_change_%": [-1.5, 0.0, 1.5], "pressure_GPa": [2.68, 0.0, -2.45], "band_gap_eV": [3.092, 3.032, 2.974], "charge_0": {"change_in_formation_energy_meV": [296, 0, -292], "mean_distance_from_F_to_its_1_nearest_Ga_Å": [1.894, 1.898, 1.902], "mean_distance_from_F_to_its_2_nearest_Ga_Å": [1.917, 1.922, 1.928]}, "charge_-2": {"change_in_formation_energy_meV": [217, 0, -227], "mean_distance_from_F_to_its_1_nearest_Ga_Å": [1.862, 1.866, 1.872], "mean_distance_from_F_to_its_2_nearest_Ga_Å": [1.922, 1.93, 1.939]}, "(0/-2)_above_the_valence_band_eV": [1.95, 1.99, 2.022]}, "biaxial_strain_on_(0 0 1)": {"strain_%": [-2.0, -1.0, 0.0, 1.0, 2.0], "stress_GPa": [-5.47, -2.64, 0.0, 2.47, 4.77], "volume_change_per_unit_strain": 0.71, "band_gap_eV": [3.303, 3.166, 3.032, 2.904, 2.783], "rise_of_the_valence_top_beyond_its_mean_slope_meV": [0, 0, 0, -1, -5], "charge_0": {"change_in_formation_energy_meV": [653, 315, 0, -292, -563], "mean_distance_from_F_to_its_1_nearest_Ga_Å": [1.875, 1.887, 1.898, 1.909, 1.921], "mean_distance_from_F_to_its_2_nearest_Ga_Å": [1.903, 1.912, 1.922, 1.933, 1.944]}, "charge_-2": {"change_in_formation_energy_meV": [890, 445, 0, -442, -875], "mean_distance_from_F_to_its_1_nearest_Ga_Å": [1.847, 1.856, 1.866, 1.876, 1.887], "mean_distance_from_F_to_its_2_nearest_Ga_Å": [1.916, 1.923, 1.93, 1.939, 1.949]}, "(0/-2)_above_the_valence_band_eV": [2.108, 2.055, 1.99, 1.915, 1.834]}, "uniaxial_stress_along_[1 0 0]": {"strain_%": [-1.0, 0.0, 1.0], "stress_GPa": [-1.73, 0.0, 1.7], "volume_change_per_unit_strain": 0.24, "band_gap_eV": [3.063, 3.032, 3.002], "charge_0": {"change_in_formation_energy_meV": [52, 0, -48], "mean_distance_from_F_to_its_1_nearest_Ga_Å": [1.888, 1.898, 1.909], "mean_distance_from_F_to_its_2_nearest_Ga_Å": [1.927, 1.922, 1.917]}, "charge_-2": {"change_in_formation_energy_meV": [101, 0, -95], "mean_distance_from_F_to_its_1_nearest_Ga_Å": [1.857, 1.866, 1.876], "mean_distance_from_F_to_its_2_nearest_Ga_Å": [1.935, 1.93, 1.925]}, "(0/-2)_above_the_valence_band_eV": [2.014, 1.99, 1.967]}}, "run_times": ["HSE06 relaxation and search for lower states of the perfect supercell, in the DFT code (168 atoms): 39 s on one H100.", "HSE06 relaxation and search for lower states, in the DFT code, 2 runs (170 atoms): 35 to 38 s each on one H200.", "HSE06 relaxations and searches for lower states under strain of the perfect supercell, in the DFT code, 3 runs (168 atoms): 62 to 110 s each on one H200.", "HSE06 relaxations and searches for lower states under strain, in the DFT code (170 atoms): 235 s on one H200.", "HSE06 relaxations and searches for lower states under strain, in the DFT code (170 atoms): 228 s on one H100.", "DD-r²SCAN relaxation and search for lower states of the perfect supercell, in the DFT code (168 atoms): 48 s on one H200.", "DD-r²SCAN relaxation and search for lower states, in the DFT code, 2 runs (170 atoms): 48 to 51 s each on one H200.", "r²SCAN relaxation and search for lower states of the perfect supercell, in the DFT code (168 atoms): 88 s on 16 vCPUs (AMD EPYC).", "r²SCAN relaxation and search for lower states, in the DFT code, 2 runs (170 atoms): 74 to 100 s each on 16 vCPUs (AMD EPYC)."]}